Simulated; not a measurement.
{"property": "cleavage with guests", "host": "Cu", "host_structure": "fcc", "plane": "(1 1 1)", "guest": "Mn on Cu sites", "coverage": "2.01 per nm², which is 1 in 9 of the plane's own cells", "series": ["The cleavage of fcc Cu on (1 1 1), with guests on Cu sites, 1 in 9 cells", "The cleavage of fcc Cu on (1 1 1), with Mn on Cu sites"], "definition": "The guests lie in an ordered sheet at the cut. The work of separation is the energy to part the crystal at a cut, per unit area, and so is the sum of the two new faces' energies. The rigid one moves the two sides apart with no atom relaxed, and the traction is its slope with the opening. The relaxed work's change for each guest is the guest's energy on the new face less that in the crystal, which is the segregation energy in Rice and Wang's theory of embrittlement. A negative one weakens the crystal. The number of guests is fixed, as in a fast fracture, and every cell is neutral. The relaxed work takes them from their lowest form in the crystal to their lowest on a face, and the rigid one parts the crystal as it has relaxed around them. The rigid values are those of one cut. The cut one layer further along, or one that leaves the guests on the other half, can be weaker. Other defects of the same atoms in the crystal, such as an interstitial guest beside a vacancy, weren't searched, and may be lower. The z axis is the plane's normal, so a slab's upper face is (1 1 1).", "method": "r²SCAN in VASP 6.6.1 (a patched build), on 63 sites that are 14.4 Å thick, in a cell of 7.58 × 7.58 Å at 60°, with about 12.5 Å of vacuum once they're apart. The learned potential PET-MAD ranked the plane's cuts, of which r²SCAN's lowest was taken, and searched the clean faces for a reconstruction in this cell. It then relaxed the guest from the faces' outermost Cu sites, and from each sort of Cu site in the crystal, in 22 relaxations. r²SCAN relaxed the lowest forms, and every value and structure here is DFT's. In the crystal the plane's lattice and the cell's lean were held, and its height relaxed on the coarser mesh, so the traction at no opening isn't quite zero. The guest started from 10.5 and 3.5 μB, which VASP spreads over all its valence electrons, so that its d shell gets under half. Proposed forms in which a layer peels off, or a whole dense plane of a clean face slides onto other sites, were left out, since in a metastable crystal they begin another phase. The slab's middle, with 9 of its atoms, was held as in the crystal. The rest was relaxed on 16 k-points, and the energy is on 48 k-points, with Methfessel–Paxton smearing of 0.3 eV and, where its faces differ, a dipole correction. A relaxation had that only if the slab has a gap and its two vacuum levels differ by over 1 eV. The closed cell has the same points in the plane, and its cut was opened by lengthening its third vector, with fewer points along that as it opens, which can move the curve's tail by up to 3% of the work. All values are from plane waves to 600 eV and the PAW datasets Cu_GW and Mn_sv_GW. Stresses were corrected for the basis's Pulay stress. The clean cells were run without spin. PBEsol, RPBE and r²SCAN+rVV10 repeated the key energies, and the traction at r²SCAN's peak, as single points on its structures, strained to their own lattices, but for r²SCAN+rVV10, which is on r²SCAN's. The other functionals had the starting moments of r²SCAN's magnetic states, and tried no others. Bader's charges are from critic2. Neighbours are listed out to 3.08 Å, or to 1.22 times the nearest one's distance if that is more, and gaps are those on the k-mesh. There is no spin–orbit coupling, zero-point motion or temperature.", "known_errors": "On the cases calculated so far, the main method missed its check against published measurements, most of them taken from abstracts or at second hand: against solutes' measured enthalpies of segregation to elements' surfaces, the sign was right in 63 of 69. The size was off by 85% (0.33 eV) at the median of 30, and typically 1.7 times the measured one, and the order was right in 87% of the pairs whose measurements differ by over 30%. In a few tests, a finer k-mesh, a thicker slab or single points in a second code, our DFT code, moved a guest's change in the relaxed work by about 0.01 eV, or under 1% of its cell's work. A harder search of 9 random cases moved none by over 0.01 eV. Those forms are included, but a face, or a guest on a site, may have a lower one too. The changes in the rigid work and the traction depend far more on the guest's form, and on how it lies to the cut: with N in AlN, two equally low forms give the first as 0.0 and −1.0 eV. ", "change_in_the_relaxed_work_eV_per_guest": {"r2SCAN": -0.17, "PBEsol": 0.03, "RPBE": 0.04, "r2SCAN+rVV10": -0.18}, "agreement_on_that_change": "The methods disagree on the sign. The methods span 0.22 eV, or 210% of their mean size.", "change_in_the_relaxed_work_percent": {"r2SCAN": -1.7, "PBEsol": 0.3, "RPBE": 0.6, "r2SCAN+rVV10": -1.5}, "change_in_the_rigid_work_eV_per_guest": {"r2SCAN": -0.09, "PBEsol": 0.04, "RPBE": 0.06, "r2SCAN+rVV10": -0.1}, "change_in_the_peak_traction_percent": {"r2SCAN": -1.5, "PBEsol": -1.0, "RPBE": -0.5, "r2SCAN+rVV10": -1.6}, "agreement_on_the_traction's_change": "A method is within 1.5 percentage points of zero, so the sign is unsure. The methods span 1.1 percentage points, or 96% of their mean size.", "relaxed_work_of_separation_J_per_m2": {"with_guests": {"r2SCAN": 3.09, "PBEsol": 3.3, "RPBE": 2.24, "r2SCAN+rVV10": 3.67}, "clean": {"r2SCAN": 3.14, "PBEsol": 3.29, "RPBE": 2.23, "r2SCAN+rVV10": 3.73}}, "peak_traction_GPa": {"with_guests": {"r2SCAN": 21.9, "PBEsol": 23.5, "RPBE": 17.2, "r2SCAN+rVV10": 23.7}, "clean": {"r2SCAN": 22.2, "PBEsol": 23.7, "RPBE": 17.3, "r2SCAN+rVV10": 24.0}}, "cut": {"bonds_broken_in_the_cell": "27 Cu–Cu of 2.53 Å", "outermost_atoms": "9 Cu on both faces", "gap_between_its_atomic_planes_ang": 2.06}, "perfect_crystal_r2SCAN": {"space_group": "Fm-3m (225)", "conventional_cell_to_which_the_indices_refer": {"a_ang": 3.573}, "atoms": [{"element": "Cu", "neighbours_ang": "12 Cu at 2.527", "bader_charge_e": 0.0}]}, "guest_in_the_crystal_r2SCAN": {"distance_from_the_cut's_middle_ang": 1.04, "neighbours_ang": "6 Cu at 2.545, 6 Cu at 2.562", "bader_charge_e": 0.7, "moment_muB": 3.8, "expansion_along_the_normal_ang": 0.03, "starts_on_the_coarser_mesh": [{"start": "one of the search's, from 10.5 μB on the guest", "ended": "as the one given"}, {"start": "one of the search's, from 3.5 μB on the guest", "energy_eV": 0.0}], "structure": {"cell_ang": [[7.58, 0.0, 0.0], [3.79, 6.565, 0.0], [-1.263, 0.729, 14.474]], "atoms_ang": ["Cu 1.264 0.729 1.044", "Cu 2.525 1.454 3.117", "Cu 3.789 2.188 5.170", "Cu 5.054 2.917 7.224", "Cu 6.314 3.643 9.289", "Cu 7.568 4.368 11.344", "Cu 2.526 2.903 1.062", "Cu 3.790 3.647 3.112", "Cu 5.054 4.377 5.170", "Cu 6.317 5.105 7.236", "Cu 7.580 5.835 9.294", "Cu 8.844 6.579 11.344", "Cu 10.116 7.310 13.440", "Cu 3.803 5.114 1.062", "Cu 5.057 5.839 3.117", "Cu 6.317 6.565 5.182", "Cu 7.581 7.295 7.236", "Cu 8.846 8.028 9.289", "Cu 10.106 8.753 11.362", "Cu 11.361 9.467 13.440", "Cu 3.787 0.729 1.045", "Cu 5.053 1.460 3.103", "Cu 6.317 2.188 5.168", "Cu 7.581 2.917 7.233", "Cu 8.845 3.644 9.294", "Cu 10.121 4.368 11.345", "Cu 11.389 5.106 13.440", "Cu 5.051 2.919 1.034", "Cu 6.315 3.647 3.103", "Cu 7.579 4.376 5.171", "Cu 8.844 5.106 7.234", "Cu 10.110 5.835 9.294", "Cu 11.370 6.564 11.371", "Cu 12.634 7.294 13.445", "Cu 6.316 5.108 1.045", "Cu 7.574 5.839 3.117", "Cu 8.843 6.565 5.171", "Cu 10.108 7.294 7.233", "Cu 11.372 8.023 9.302", "Cu 12.634 8.753 11.371", "Cu 13.906 9.466 13.440", "Cu 6.316 0.729 1.034", "Cu 7.579 1.460 3.103", "Cu 8.842 2.188 5.172", "Cu 10.107 2.917 7.235", "Cu 11.376 3.643 9.289", "Cu 12.635 4.374 11.361", "Cu 13.878 5.106 13.440", "Cu 7.580 2.919 1.034", "Cu 8.840 3.647 3.111", "Cu 10.106 4.377 5.172", "Cu 11.371 5.106 7.235", "Cu 12.635 5.835 9.303", "Cu 13.899 6.563 11.371", "Cu 15.151 7.310 13.440", "Cu 8.829 5.114 1.061", "Cu 10.105 5.838 3.111", "Cu 11.370 6.566 5.172", "Cu 12.633 7.294 7.238", "Cu 13.898 8.022 9.303", "Cu 15.163 8.753 11.361", "Cu 16.424 9.482 13.434", "Mn 8.844 5.106 13.440"]}}, "guest_on_a_face_r2SCAN": {"face": "upper", "height_over_the_host's_outermost_atom_ang": 0.22, "neighbours_ang": "6 Cu at 2.561, 3 Cu at 2.692", "bader_charge_e": 0.68, "moment_muB": 4.04, "work_function_eV": {"upper_face": 4.77, "lower_face": 4.85}, "moment_muB_per_cell": 4.55, "starts_on_the_coarser_mesh": [{"start": "one of the search's, from 10.5 μB on the guest", "ended": "as the one given"}, {"start": "one of the search's, from 3.5 μB on the guest", "energy_eV": 0.0}], "structure": {"cell_ang": [[7.58, 0.0, 0.0], [3.79, 6.565, 0.0], [0.0, 0.0, 24.9]], "atoms_ang": ["Cu 1.264 0.729 6.290", "Cu 2.527 1.459 8.333", "Cu 3.790 2.188 10.383", "Cu 5.054 2.917 12.439", "Cu 6.318 3.648 14.494", "Cu 7.585 4.379 16.559", "Cu 2.527 2.917 6.290", "Cu 3.790 3.647 8.334", "Cu 5.054 4.376 10.383", "Cu 6.317 5.106 12.439", "Cu 7.581 5.835 14.501", "Cu 8.844 6.559 16.559", "Cu 10.120 7.314 18.591", "Cu 3.791 5.106 6.290", "Cu 5.054 5.835 8.333", "Cu 6.317 6.564 10.383", "Cu 7.581 7.294 12.439", "Cu 8.844 8.022 14.494", "Cu 10.104 8.754 16.534", "Cu 11.359 9.461 18.591", "Cu 3.790 0.729 6.290", "Cu 5.054 1.459 8.334", "Cu 6.317 2.188 10.383", "Cu 7.581 2.917 12.439", "Cu 8.844 3.647 14.501", "Cu 10.103 4.379 16.559", "Cu 11.394 5.106 18.591", "Cu 5.054 2.917 6.291", "Cu 6.317 3.647 8.334", "Cu 7.581 4.376 10.382", "Cu 8.844 5.106 12.439", "Cu 10.107 5.835 14.501", "Cu 11.371 6.564 16.549", "Cu 12.634 7.294 18.602", "Cu 6.317 5.106 6.290", "Cu 7.581 5.835 8.333", "Cu 8.844 6.564 10.382", "Cu 10.107 7.294 12.439", "Cu 11.371 8.023 14.498", "Cu 12.634 8.753 16.549", "Cu 13.909 9.461 18.591", "Cu 6.317 0.729 6.290", "Cu 7.581 1.459 8.333", "Cu 8.844 2.188 10.383", "Cu 10.107 2.917 12.439", "Cu 11.369 3.648 14.494", "Cu 12.634 4.373 16.534", "Cu 13.874 5.106 18.591", "Cu 7.580 2.917 6.290", "Cu 8.844 3.647 8.333", "Cu 10.107 4.376 10.382", "Cu 11.371 5.106 12.439", "Cu 12.634 5.836 14.498", "Cu 13.897 6.564 16.549", "Cu 15.148 7.314 18.591", "Cu 8.844 5.106 6.290", "Cu 10.107 5.835 8.333", "Cu 11.371 6.564 10.383", "Cu 12.634 7.294 12.439", "Cu 13.897 8.023 14.498", "Cu 15.164 8.754 16.534", "Cu 16.424 9.482 18.588", "Mn 8.844 5.106 18.825"]}}, "clean_slab_r2SCAN": {"work_function_eV": 4.85, "largest_move_from_the_crystal's_sites_ang": 0.03}, "rigid_opening_with_guests_r2SCAN": {"columns": ["opening_ang", "energy_J_per_m2", "traction_GPa", "largest_moment_muB"], "rows": ["0 | 0.0 | -0.11 | 3.8", "0.25 | 0.273 | 18.3 | 3.87", "0.45 | 0.685 | 21.9 | 3.91", "0.65 | 1.118 | 20.9 | 3.93", "0.9 | 1.602 | 17.6 | 3.95", "1.4 | 2.297 | 10.5 | 3.96", "2.2 | 2.845 | 4.08 | 3.97", "apart | 3.121 | – | 3.97"]}, "rigid_opening_clean_r2SCAN": {"columns": ["opening_ang", "energy_J_per_m2", "traction_GPa"], "rows": ["0 | 0.0 | -0.07", "0.25 | 0.28 | 18.7", "0.45 | 0.7 | 22.2", "0.65 | 1.139 | 21.2", "0.9 | 1.626 | 17.6", "1.4 | 2.322 | 10.6", "2.2 | 2.87 | 4.23", "apart | 3.15 | –"]}, "run_times": ["r²SCAN relaxation of the crystal, in VASP (1 atoms): 227 s on 16 vCPUs (AMD EPYC).", "a search of cuts and their faces on the learned potential PET-MAD (7 atoms): 66 s on 16 vCPUs (Intel Xeon).", "r²SCAN relaxation of a slab, in VASP (7 atoms): 104 s on 16 vCPUs (AMD EPYC).", "r²SCAN relaxation of a slab, from a shake, in VASP (7 atoms): 236 s on 16 vCPUs (AMD EPYC).", "a search of faces in a wider cell on the learned potential PET-MAD (63 atoms): 386 s on 16 vCPUs (AMD EPYC).", "r²SCAN relaxation of a slab, in VASP, 3 runs (63 atoms): 835 to 15,870 s each on 32 vCPUs (AMD EPYC).", "r²SCAN relaxation of a slab, from a shake, in VASP (63 atoms): 4,725 s on 32 vCPUs (AMD EPYC).", "a search of a guest's sites on the learned potential PET-MAD (63 atoms): 192 s on 16 vCPUs (AMD EPYC).", "r²SCAN single point of the closed cell, in VASP, 3 runs (63 atoms): 1,991 to 15,578 s each on 32 vCPUs (AMD EPYC).", "r²SCAN single point of a slab, in VASP, 4 runs (63 atoms): 1,673 to 15,357 s each on 32 vCPUs (AMD EPYC, Intel Xeon).", "r²SCAN single point of a partly opened cut, in VASP, 12 runs (63 atoms): 2,941 to 31,397 s each on 32 vCPUs (AMD EPYC, Intel Xeon).", "PBEsol relaxation of the crystal, in VASP (1 atoms): 38 s on 16 vCPUs (AMD EPYC).", "PBEsol single point of the closed cell, in VASP, 2 runs (63 atoms): 3,018 to 8,245 s each on 32 vCPUs (AMD EPYC).", "PBEsol single point of a slab, in VASP, 4 runs (63 atoms): 1,354 to 10,291 s each on 32 vCPUs (AMD EPYC, Intel Xeon).", "PBEsol single point of a partly opened cut, in VASP, 2 runs (63 atoms): 3,822 to 6,795 s each on 32 vCPUs (AMD EPYC, Intel Xeon).", "RPBE relaxation of the crystal, in VASP (1 atoms): 43 s on 16 vCPUs (AMD EPYC).", "RPBE single point of the closed cell, in VASP, 2 runs (63 atoms): 4,303 to 7,018 s each on 32 vCPUs (AMD EPYC, Intel Xeon).", "RPBE single point of a slab, in VASP, 4 runs (63 atoms): 1,320 to 6,654 s each on 32 vCPUs (AMD EPYC, Intel Xeon).", "RPBE single point of a partly opened cut, in VASP, 2 runs (63 atoms): 3,234 to 6,046 s each on 32 vCPUs (AMD EPYC, Intel Xeon).", "r²SCAN+rVV10 single point of the closed cell, in VASP, 2 runs (63 atoms): 5,054 to 10,447 s each on 32 vCPUs (AMD EPYC).", "r²SCAN+rVV10 single point of a slab, in VASP, 4 runs (63 atoms): 1,326 to 19,310 s each on 32 vCPUs (AMD EPYC, Intel Xeon).", "r²SCAN+rVV10 single point of a partly opened cut, in VASP, 2 runs (63 atoms): 4,281 to 25,185 s each on 32 vCPUs (AMD EPYC, Intel Xeon).", "r²SCAN relaxation of the crystal with its guest, in VASP, 2 runs (63 atoms): 5,409 to 7,891 s each on 32 vCPUs (AMD EPYC, Intel Xeon)."]}